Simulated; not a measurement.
{"formula": "Ca3InSb3", "space_group": "Pnma", "property": "band gap", "method": {"name": "HSE06, without phonons or spin–orbit coupling, but for the values that name the coupling", "program": "dft", "known_error": "In our tests on 27 semiconductors to which it gave under 1 eV, HSE06 missed the measured gap by 0.2 eV on average."}, "notes": ["The change that spin–orbit coupling makes to the gap is from HSE06 made self-consistent with it.", "In our tests on 16 gaps under 4 eV, HSE06 with the coupling was 0.2 eV narrower than measured on average, and it can be 1 eV narrower in an ionic crystal.", "The remaining notes are on the crystal's structure and ground state.", "The ground state's band edges weren't searched for again with spin–orbit coupling, so its gap with that may be too wide. The ground state's two gaps alone don't show whether spin–orbit coupling has inverted the bands."], "structure": {"cell": {"a": 13.027, "b": 4.551, "c": 14.408}, "sites": [["Ca", "4c", 0.0558, 0.25, 0.1129], ["Ca", "4c", 0.2713, 0.25, 0.2817], ["Ca", "4c", 0.3447, 0.25, 0.0012], ["In", "4c", 0.0629, 0.25, 0.7009], ["Sb", "4c", 0.0487, 0.25, 0.3614], ["Sb", "4c", 0.115, 0.25, 0.8946], ["Sb", "4c", 0.2644, 0.25, 0.6204]], "relaxed_in": "r²SCAN+rVV10", "starting_structure": "a guess, made by putting other elements into another crystal's structure, and relaxing or resizing it with learned potentials"}, "values": {"band_gap_eV": 0.61, "gap_type": "direct", "valence_top_at": "Γ", "conduction_bottom_at": "Γ", "least_direct_gap_eV": 0.61, "band_gap_with_spin_orbit_eV": 0.42, "least_direct_gap_with_spin_orbit_eV": 0.42}, "ground_state": {"method": "r²SCAN+rVV10", "program": "dft", "energy_above_hull_meV_per_atom": 0, "band_gap_eV": 0.43, "band_gap_with_spin_orbit_eV": 0.26, "magnetic_order": "none"}, "run_times": {"this_property": ["HSE06 single point with band energies, 2 runs (28 atoms, bands at 3 k-points): 35 s (12 k-points) and 63 s (10 k-points) on 32 vCPUs.", "HSE06+SOC single point (28 atoms, 12 k-points): 2.4 min on 32 vCPUs (AMD EPYC).", "HSE06+SOC single point with band energies (28 atoms, 12 k-points, bands at 4 k-points): 4.8 min on 32 vCPUs (AMD EPYC).", "Together these used 4.7 vCPU-hours."]}}